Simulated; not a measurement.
{"formula": "Cu6GeMoS8", "space_group": "P6_3mc", "property": "elastic stiffness", "method": {"name": "r²SCAN, from the stresses under strains of about 1% with the atoms relaxed, at 0 K", "program": "dft", "known_error": "In our tests of r²SCAN on semiconductors and insulators without moments, the bulk modulus was typically 6% from the measured one (167 crystals), and the shear modulus 4%, mostly too high (57)."}, "notes": ["The constants are the independent ones, in Voigt's notation, with x along a and y in the plane of a and b.", "The first three moduli are a polycrystal's, as Hill's means of Reuss's and Voigt's bounds, and they give the sound speeds and the Debye temperature. The hydrostatic bulk modulus is a single crystal's, in the limit of zero pressure. The minimum conductivity is Cahill's estimate of what vibrations alone would carry in the same solid fully disordered, at high temperature, and isn't the crystal's.", "An elastically stable crystal can still have unstable vibrations.", "The remaining notes are on the crystal's structure and ground state.", "r²SCAN puts Cu's and Ag's filled d levels too high, so such a compound's gap is typically 0.6 to 1.1 eV too narrow, and can close."], "values": {"bulk_modulus_GPa": 66.6, "shear_modulus_GPa": 28.8, "young_modulus_GPa": 75.5, "poisson_ratio": 0.31, "elastically_stable": true, "elastic_constants_GPa": {"C11": 105, "C12": 48.6, "C13": 42.7, "C33": 122, "C44": 25.6}, "density_g_per_cm3": 4.45, "hydrostatic_bulk_modulus_GPa": 66.5, "bulk_modulus_bounds_GPa": [66.5, 66.7], "shear_modulus_bounds_GPa": [28.5, 29.1], "universal_anisotropy_index": 0.11, "bulk_over_shear_modulus": 2.31, "young_moduli_along_x_y_z_GPa": [77.6, 77.6, 98.1], "linear_compressibilities_along_x_y_z_per_TPa": [5.25, 5.25, 4.53], "longitudinal_sound_speed_km_per_s": 4.86, "transverse_sound_speed_km_per_s": 2.54, "mean_sound_speed_km_per_s": 2.85, "debye_temperature_K": 319, "minimum_lattice_thermal_conductivity_W_per_m_K": 0.78}, "structure": {"cell": {"a": 7.507, "c": 12.339}, "sites": [["Cu", "6c", 0.1621, 0.8379, 0], ["Cu", "6c", 0.4975, 0.5025, 0.2497], ["Ge", "2a", 0, 0, 0.2476], ["Mo", "2b", "1/3", "2/3", 0.8767], ["S", "2a", 0, 0, 0.4295], ["S", "2b", "1/3", "2/3", 0.6942], ["S", "6c", 0.1641, 0.8359, 0.1856], ["S", "6c", 0.497, 0.503, 0.9367]], "relaxed_in": "r²SCAN", "starting_structure": "a guess, made by putting other elements into another crystal's structure, and relaxing or resizing it with learned potentials"}, "ground_state": {"method": "r²SCAN", "program": "dft", "energy_above_hull_meV_per_atom": 0, "magnetic_order": "none"}, "run_times": {"this_property": ["r²SCAN relaxation in a fixed cell for the elastic constants, 5 runs (32 atoms, 48 k-points): from 26 s (3 steps) to 67 s (5 steps) on 16 vCPUs, summing to 4.3 min."]}}